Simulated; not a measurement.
{"material": "Fm-3m Ba₂MgWO₆(110) on F-43m BeTe(110)", "family": "junctions of semiconductors and insulators", "design": {"substrate": "BeTe", "film": "Ba2MgWO6", "fit": 1}, "method": "One abrupt interface between two stoichiometric slabs in vacuum, at 0 K, with the film strained to the substrate. Indices are on the axes of each space group's standard setting. Each crystal was relaxed beforehand in r²SCAN+rVV10 in VASP. The learned potential PET-MAD ranked its faces and endings, and with D3 chose the arrangement, and but for magnetic metals and some other magnets set the film's thinning and inner displacements and each slab's far face, which DFT holds as they are. r²SCAN+rVV10 in our DFT code (PAW, 480 eV, dipole correction) relaxed up to 6 Å on each side of the interface, and the same atoms of each slab alone, for up to three pairs of endings. The values are those of the pair with the highest work of separation less the cost of its two cuts, which is the potential's less what the bare slabs gain in DFT. Band edges are those of the unstrained bulk crystals in HSE06, plus any spin–orbit shift from r²SCAN in VASP, lined up by the atoms' potentials in each slab's middle, and followed to the interface along any field there.", "check_against_measurements": {"summary": "The valence offsets were compared with published measurements on 103 pairs, whatever face was measured, and the conduction offsets on 40, many of them derived from measured gaps. They were 0.91 and 0.93 eV off (root mean square). Half of the valence offsets were within 0.38 eV, but 19 missed by over 1 eV, and the worst by 3.9 eV. Sorted afterwards, those with a face that is said to be made neutral by a partly filled plane, or with a warning of a field, did no better than predicting no change, and those with a gap of over 6 eV were about 1.2 eV off. The work and the dipole are unchecked. About a fifth of the library was added after this comparison: most of its magnets, ordered alloys and semimetals, every crystal of over 24 atoms, and those with Pr, Nd or a noble gas.", "properties": {"valence offset": {"bar": "missed, with a mean error in a change of 0.92 eV, against a bar of 0.35 and 1.76 for predicting no change", "least_change_taken_as_resolved": "0.95 eV"}, "conduction offset": {"bar": "missed, with a mean error in a change of 0.70 eV, against a bar of 0.35 and 1.42 for predicting no change", "least_change_taken_as_resolved": "0.95 eV"}}}, "known_limit": "Our DFT code often warns that a k-mesh, which is shifted off Γ, lacks the crystal's symmetry. For 107 bulk crystals with that warning, the HSE06 gaps were within 0.1 eV of VASP's. Its effect on the slabs is untested.", "warnings": ["Nothing tests how far the two crystals would react in time, or whether this interface could be grown. Other faces, endings or oxygen contents can give very different values."], "caution": "Some of these results are doubtful; see the notes after them.", "substrate": {"formula": "BeTe", "space_group": "F-43m", "lattice_lengths_A": [5.645, 5.645, 5.645], "face": "(110)", "cells_in_the_ending": 1, "outer_planes_before_relaxing": "BeTe, BeTe at 2.0 Å", "on_the_relaxed_bare_face": "each element's outermost atom lies at a depth of 0.0 Å for Te and 0.6 Å for Be", "hse06_gap_eV": 2.38, "r2scan_rvv10_gap_without_spin_orbit_coupling_eV": 2.3, "spin_orbit_coupling_included": true, "bare_ionisation_energy_eV": 5.42, "bare_electron_affinity_eV": 3.04}, "film": {"formula": "Ba2MgWO6", "space_group": "Fm-3m", "lattice_lengths_A": [8.076, 8.076, 8.076], "face": "(110)", "cells_in_the_ending": 1, "outer_planes_before_relaxing": "O₂, Ba₂MgWO₂ at 1.4 Å, O₄ at 2.8 Å (the cut goes through a plane of O₄, and leaves it partly filled, with O₂)", "on_the_relaxed_bare_face": "each element's outermost atom lies at a depth of 0.0 Å for O, 1.1 Å for W, 1.3 Å for Ba and 1.6 Å for Mg", "note": "The lattice lengths are the unstrained crystal's, and the bare levels the strained film's.", "hse06_gap_eV": 4.29, "r2scan_rvv10_gap_without_spin_orbit_coupling_eV": 3.31, "spin_orbit_coupling_included": true, "bare_ionisation_energy_eV": 7.06, "bare_electron_affinity_eV": 2.77}, "fit": "1 cell of Ba₂MgWO₆(110) on 2 of BeTe(110), with [1-10] along [001], in 45.1 Å² and 110 atoms; the film is strained by −1.1% and −1.1% in the plane and +0.8% along its normal", "values": {"valence_offset_eV": -3.43, "conduction_offset_eV": -1.52, "work_of_separation_J_per_m2": 0.82, "shortest_distance_across_A": 1.55, "interface_dipole_eV": -1.79, "alignment": "staggered (type II), with the lower conduction edge in Ba₂MgWO₆ and the higher valence edge in BeTe"}, "standard_errors": {}, "definitions": {"valence_offset_eV": "The film's valence edge less the substrate's.", "conduction_offset_eV": "The film's conduction edge less the substrate's.", "work_of_separation_J_per_m2": "The energy to part the interface into two relaxed slabs, with the film still strained.", "shortest_distance_across_A": "The shortest distance between an atom of the substrate and one of the film.", "interface_dipole_eV": "How far joining raises the film's levels against the substrate's, from where a common vacuum level puts them."}, "search": ["the learned potential PET-MAD, with D3's dispersion, relaxed 32 placings, and has a work of separation of 0.93 J/m² for this one", "BeTe ends, before relaxing and in one cell of its face, in BeTe, BeTe at 2.0 Å", "Ba₂MgWO₆ ends, before relaxing and in one cell of its face, in O₂, Ba₂MgWO₂ at 1.4 Å, O₄ at 2.8 Å (the cut goes through a plane of O₄, and leaves it partly filled, with O₂)"], "other_endings": [], "bonding": "shortest distance across 1.55 Å (O–Be, the film's atom first); contacts within 1.17 times their covalent radii and 0.7 Å of both atoms' shortest: O–Be 2.2 per nm² at 1.55 Å, Ba–Te 4.4 per nm² at 3.39 Å", "structure": {"cell_A": [[0.0, 5.645, 0.0], [-7.983, 0.0, 0.0], [0.0, 0.0, 53.76]], "symbols": "Be Te Be Te Be Te Be Te Be Te Be Te Be Te Be Te Be Te Be Te Be Te Be Te Be Te Be Te Be Te Be Te Be Te Be Te Be Te Be Te O O Ba Ba Mg W O O O O O O Ba Ba Mg W O O O O O O Ba Ba Mg W O O O O O O Ba Ba Mg W O O O O O O Ba Ba Mg W O O O O O O Ba Ba Mg W O O O O O O Ba Ba Mg W O O O O", "substrate_atoms": 40, "positions_from_the_learned_potential_A": [[-1.99, 2.41, 7.53], [-3.99, 1.3, 6.88], [-3.99, 0.01, 8.97], [-1.99, 4.24, 9.05], [-1.99, 2.81, 11.04], [-3.99, 1.4, 11.01], [-3.99, 0.0, 13.01], [-2.0, 4.23, 13.01], [-2.0, 2.82, 15.01], [-3.99, 1.41, 15.01], [-3.99, 0.0, 17.0], [-2.0, 4.23, 17.0], [-2.0, 2.82, 19.0], [-3.99, 1.41, 19.0], [-3.99, 0.03, 21.06], [-2.02, 4.23, 20.97], [-2.06, 2.79, 22.95], [-3.99, 1.34, 23.13], [-4.0, 5.44, 25.34], [-1.93, 4.15, 24.92], [-5.98, 2.41, 7.53], [-7.98, 1.3, 6.88], [-7.98, 0.01, 8.97], [-5.98, 4.24, 9.05], [-5.99, 2.81, 11.04], [-7.98, 1.4, 11.01], [0.0, 0.0, 13.01], [-5.99, 4.23, 13.01], [-5.99, 2.82, 15.01], [-7.98, 1.41, 15.01], [-7.98, 0.0, 17.0], [-5.99, 4.23, 17.0], [-5.99, 2.82, 19.0], [0.0, 1.41, 19.0], [-0.0, 5.61, 20.96], [-5.97, 4.23, 20.97], [-5.93, 2.78, 22.95], [-0.0, 1.46, 22.87], [-0.01, 5.31, 24.36], [-6.06, 4.15, 24.92], [-3.99, 5.63, 46.87], [-3.99, 2.8, 46.88], [-5.83, 4.22, 45.58], [-2.15, 4.22, 45.58], [-7.98, 1.4, 45.29], [-3.99, 1.39, 45.77], [-1.99, 1.39, 45.63], [-5.99, 1.39, 45.64], [-3.99, 2.75, 44.21], [-3.99, 0.04, 44.21], [-0.01, 2.91, 44.11], [-7.98, 5.52, 44.11], [-2.08, 1.4, 42.74], [-5.91, 1.4, 42.74], [-3.99, 4.22, 42.73], [-0.0, 4.22, 42.68], [-6.07, 4.21, 42.7], [-1.91, 4.22, 42.7], [-7.98, 5.57, 41.34], [-0.01, 2.87, 41.34], [-4.0, 0.04, 41.2], [-3.98, 2.75, 41.21], [-5.99, 4.22, 39.83], [-1.99, 4.22, 39.83], [-0.0, 1.4, 39.83], [-3.99, 1.4, 39.83], [-2.08, 1.41, 39.83], [-5.91, 1.38, 39.83], [-3.99, 2.75, 38.46], [-4.0, 0.04, 38.46], [-0.01, 2.87, 38.33], [-7.98, 5.57, 38.33], [-2.0, 1.39, 36.95], [-5.99, 1.4, 36.95], [-3.99, 4.22, 36.95], [-0.0, 4.22, 36.95], [-6.07, 4.23, 36.95], [-1.92, 4.21, 36.95], [-7.98, 5.57, 35.58], [-0.01, 2.87, 35.58], [-4.0, 0.04, 35.45], [-3.98, 2.75, 35.45], [-5.99, 4.22, 34.08], [-1.99, 4.22, 34.08], [-0.0, 1.4, 34.08], [-3.99, 1.4, 34.07], [-2.08, 1.41, 34.07], [-5.91, 1.38, 34.08], [-3.99, 2.75, 32.7], [-4.0, 0.04, 32.7], [-0.0, 2.85, 32.52], [-0.0, 5.58, 32.54], [-2.06, 1.39, 31.19], [-5.93, 1.39, 31.19], [-3.99, 4.22, 31.18], [-0.0, 4.22, 31.22], [-6.07, 4.22, 31.19], [-1.92, 4.22, 31.19], [-0.0, 5.55, 29.79], [-0.0, 2.93, 29.76], [-3.99, 5.64, 29.6], [-3.99, 2.7, 29.74], [-5.9, 4.25, 28.32], [-2.08, 4.25, 28.33], [-0.0, 1.41, 28.59], [-3.99, 1.47, 28.21], [-2.02, 1.4, 28.31], [-5.97, 1.4, 28.31], [-3.99, 2.9, 27.15], [-4.0, 0.19, 26.8]], "relaxed_positions_A": [[-1.99, 2.41, 7.53], [-3.99, 1.3, 6.88], [-3.99, 0.01, 8.97], [-1.99, 4.24, 9.05], [-1.99, 2.81, 11.04], [-3.99, 1.4, 11.01], [-3.99, 0.0, 13.01], [-2.0, 4.23, 13.01], [-2.0, 2.82, 15.01], [-3.99, 1.41, 15.01], [-3.99, 0.0, 17.0], [-2.0, 4.23, 17.0], [-2.0, 2.82, 19.0], [-3.99, 1.41, 19.0], [-3.99, 0.03, 21.05], [-2.02, 4.23, 20.98], [-2.05, 2.78, 22.95], [-3.99, 1.35, 23.14], [-3.99, 5.47, 25.31], [-1.92, 4.13, 24.97], [-5.98, 2.41, 7.53], [-7.98, 1.3, 6.88], [-7.98, 0.01, 8.97], [-5.98, 4.24, 9.05], [-5.99, 2.81, 11.04], [-7.98, 1.4, 11.01], [0.0, 0.0, 13.01], [-5.99, 4.23, 13.01], [-5.99, 2.82, 15.01], [-7.98, 1.41, 15.01], [-7.98, 0.0, 17.0], [-5.99, 4.23, 17.0], [-5.99, 2.82, 19.0], [0.0, 1.41, 19.0], [0.0, 5.61, 20.94], [-5.97, 4.23, 20.98], [-5.94, 2.78, 22.95], [-0.0, 1.45, 22.88], [-0.0, 5.3, 24.37], [-6.06, 4.13, 24.97], [-3.99, 5.68, 46.89], [-3.99, 2.85, 46.89], [-5.83, 4.27, 45.6], [-2.15, 4.27, 45.6], [-7.98, 1.44, 45.3], [-3.99, 1.44, 45.78], [-1.99, 1.44, 45.65], [-5.99, 1.44, 45.65], [-3.99, 2.8, 44.23], [-3.99, 0.09, 44.23], [-0.0, 2.96, 44.12], [-7.98, 5.57, 44.13], [-2.08, 1.45, 42.76], [-5.91, 1.45, 42.76], [-3.99, 4.27, 42.75], [-0.0, 4.27, 42.7], [-6.07, 4.26, 42.72], [-1.91, 4.27, 42.72], [-7.98, 5.62, 41.36], [-0.01, 2.92, 41.35], [-4.0, 0.09, 41.22], [-3.98, 2.8, 41.22], [-5.99, 4.27, 39.85], [-1.99, 4.27, 39.85], [-0.0, 1.45, 39.85], [-3.99, 1.45, 39.85], [-2.08, 1.46, 39.85], [-5.91, 1.43, 39.85], [-3.99, 2.8, 38.48], [-4.0, 0.09, 38.48], [-0.01, 2.92, 38.34], [-7.97, 5.62, 38.34], [-2.0, 1.44, 36.97], [-5.98, 1.45, 36.97], [-3.99, 4.27, 36.97], [-0.0, 4.27, 36.97], [-6.07, 4.28, 36.97], [-1.92, 4.26, 36.97], [-7.98, 5.62, 35.6], [-0.01, 2.92, 35.6], [-4.0, 0.09, 35.46], [-3.98, 2.8, 35.46], [-5.99, 4.27, 34.09], [-1.99, 4.27, 34.09], [-0.0, 1.45, 34.09], [-3.99, 1.45, 34.09], [-2.08, 1.46, 34.09], [-5.91, 1.43, 34.09], [-3.99, 2.8, 32.72], [-4.0, 0.09, 32.72], [0.0, 2.9, 32.56], [-0.0, 5.63, 32.57], [-2.07, 1.44, 31.18], [-5.92, 1.44, 31.18], [-3.99, 4.26, 31.18], [-0.0, 4.27, 31.24], [-6.07, 4.27, 31.23], [-1.91, 4.27, 31.23], [-0.0, 5.61, 29.82], [-0.0, 2.97, 29.79], [-3.99, 5.69, 29.63], [-3.99, 2.75, 29.76], [-5.91, 4.3, 28.35], [-2.08, 4.3, 28.35], [-0.0, 1.47, 28.58], [-3.99, 1.51, 28.2], [-2.02, 1.44, 28.33], [-5.97, 1.44, 28.33], [-3.99, 2.96, 27.18], [-3.99, 0.25, 26.8]], "largest_force_eV_per_A": 0.034}, "notes_on_the_results": {"warnings": ["Ba₂MgWO₆'s bare levels, and so the dipole, are those of its partly filled plane, and may be far from a real surface's. So may the line-up, where the crystals hardly bond."]}, "run_times": ["structure search with the learned potential PET-MAD and D3 (110 atoms): 236 s on 16 vCPUs (Intel Xeon).", "r²SCAN+rVV10 potentials and edges of a bulk crystal in our DFT code, 2 runs (2 to 10 atoms): 4 to 14 s each on 16 vCPUs (AMD EPYC).", "HSE06 band edges of a bulk crystal in our DFT code, 2 runs (2 to 10 atoms): 6 to 14 s each on 16 vCPUs (AMD EPYC, Intel Xeon).", "r²SCAN+rVV10 relaxation of a slab in our DFT code, 3 runs (40 to 110 atoms): 32 to 511 s each on 16 vCPUs (AMD EPYC, Intel Xeon).", "r²SCAN+rVV10 single point of a slab in our DFT code, 3 runs (40 to 110 atoms): 22 to 230 s each on 16 vCPUs (AMD EPYC)."]}